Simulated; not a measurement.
{"formula": "Gd3Au4Al2", "space_group": "C2/m", "property": "orbital make-up of the electronic states", "method": {"name": "r²SCAN, with Löwdin's projections of the states", "program": "our DFT code", "known_error": "In our tests on 61 crystals, our DFT code and VASP agreed within 0.05 eV on a centre and 1 point on a share nine times in ten, but another choice of orbitals often changes a share by 10 to 60% of itself, and typically moves a centre by 0.1 eV, or by 0.3 for an early metal's d and 0.7 for a metal's p."}, "notes": ["Our DFT code projects the states on free atoms' orbitals, made orthogonal by Löwdin's method, and our own script averages over energy, so counts and shares are approximate.", "A shell's centre is the mean energy of the middle 80% of its filled states, over all its element's atoms, and its marks are the means around their 10% and 90% points. Its count includes its share of the bonds, so a formally empty shell has one too.", "r²SCAN puts Gd's filled 4f states about 3 eV too high, and its empty ones too low.", "Energies are from the Fermi level, and states are counted down to −12 eV, or −17 for Gd 5d and Al 3p. A shell may have gaps between its marks, so its centre is a mean and needn't be a level. Weight in a distant band can pull a mark far out, and the centre too.", "Densities of states are of both spins, and are converged to about 5%, except beside narrow peaks and in dips. Those at the Fermi level are averaged over about 0.1 eV, so beside a steep edge they take in its tail.", "The rest of the states lies in shells that aren't named, such as most elements' outer s, or in no orbital, as between the atoms. Most metals' empty p shells aren't projected on, so their neighbours' counts and shares take in part of that weight.", "The d shell of Gd is wide enough to take in part of the neighbours' states, so its weight in the filled states and at the Fermi level can be too high.", "These states are calculated without spin–orbit coupling, which would split Au 5d and Gd 4f.", "The remaining notes are on the crystal's structure and ground state.", "r²SCAN can choose the wrong magnetic order in a metal."], "structure": {"cell": {"a": 10.909, "b": 4.529, "c": 8.682, "beta": 114.89}, "sites": [["Gd", "2a", 0, 0, 0], ["Gd", "4i", 0.3587, 0, 0.3099], ["Au", "4i", 0.0853, 0, 0.4061], ["Au", "4i", 0.2837, 0, 0.9266], ["Al", "4i", 0.3411, 0, 0.6679]], "relaxed_in": "r²SCAN", "starting_structure": "a guess, made by putting other elements into another crystal's structure, and relaxing or resizing it with learned potentials"}, "values": {"filled_shells": {"Gd 5d": {"electrons_per_atom": 2.2, "centre_eV": -2.66, "lower_mark_eV": -6.3, "upper_mark_eV": -0.3}, "Gd 4f": {"electrons_per_atom": 7.1, "centre_eV": -5.63, "lower_mark_eV": -6.0, "upper_mark_eV": -5.3}, "Au 5d": {"electrons_per_atom": 9.5, "centre_eV": -5.17, "lower_mark_eV": -6.2, "upper_mark_eV": -4.1}, "Al 3p": {"electrons_per_atom": 2.5, "centre_eV": -2.81, "lower_mark_eV": -6.3, "upper_mark_eV": -0.4}}, "states_at_the_fermi_level_per_eV_per_atom": 0.51, "mean_states_per_eV_per_atom_in_ranges_from_the_fermi_level": {"−1.5 to 0 eV": 0.52, "−0.3 to 0 eV": 0.57, "0 to 0.3 eV": 0.53, "0 to 1.5 eV": 1.12}, "shares_at_the_fermi_level_percent": {"Gd 5d": 46, "Al 3p": 24, "Au 5d": 6, "Gd 4f": 3, "the rest": 20}, "states_at_the_fermi_level_per_eV_per_atom_of_its_element": {"Gd 5d": 0.71, "Gd 4f": 0.052, "Au 5d": 0.07, "Al 3p": 0.55}}, "ground_state": {"method": "r²SCAN", "program": "our DFT code", "energy_above_hull_meV_per_atom": 0, "magnetic_order": "antiferromagnetic"}, "notes_on_the_results": {"notes": ["Within 1.5 eV of the Fermi level the density of states, per eV and atom and averaged over about 0.1 eV, is highest (3.49) at +1.15 eV. It stays above half of that from +1.02 to +1.33 eV. Within 1.5 eV of the Fermi level it is lowest (0.29) at the lower end of that range."]}, "run_times": {"this_property": ["Our DFT code, r²SCAN single point with density of states (18 atoms, 256 k-points, 1,575-point k-mesh for the density of states, spin-polarised): 2.6 min on 16 vCPUs (AMD EPYC)."]}}